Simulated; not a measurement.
{"subject": "Diffusion of H along the Σ5 (210)[001] symmetric tilt boundary of Cu (fcc)", "series": ["Solutes and the host's own atoms diffusing along the Σ5 (210)[001] symmetric tilt boundary of Cu (fcc), in which the moving element changes", "Diffusion of H along grain boundaries of Cu (fcc), in which the boundary changes", "Diffusion of H along the Σ5 (210)[001] symmetric tilt boundary of metals, in which the host changes"], "method": "Plane-wave PAW r²SCAN, at a cutoff of 510 eV, with no spin–orbit coupling, zero-point energy, tunnelling or entropy. The periodic cell has 180 sites and one defect, 8.8 Å from its images. Its size is fixed, as are the atoms at its second boundary, 12.3 Å away. The perfect crystal's cell has 108 sites, and meshes that are about as dense. A learned potential proposed the defect's forms and the hops between them, some of several atoms at once, within about 4.5 Å of the boundary. An optimiser of ours then relaxed on r²SCAN's forces the forms that might be lowest, and the forms and saddles of the lowest routes, aiming at 0.03 eV/Å, on 4 k-points and with a Gaussian smearing of 0.25 eV. Those runs had no spin. Hops in which atoms pass from site to site in a ring round the cell were left out. Each relaxed hop was traced from end to end, in steps that move no atom by more than about 0.7 Å, so a short one may have no points but its ends and its top. No frequencies were calculated. Each energy is a single point on 27 k-points, with a search for lower electronic states, extrapolated from a smearing of 0.15 eV. There the program solves a few k-points and interpolates to the rest, and the search's trials take a coarser mesh. The other methods are such single points on r²SCAN's deciding structures, on 27 k-points, scaled to their own volume of Cu: PBEsol (480 eV, lengths × 0.9964) and RPBE (480 eV, lengths × 1.0269). Lengths, charges and moments are r²SCAN's. A route is a chain of hops that carries H on without end, at least partly along the named direction, and its migration barrier is its highest point over that defect's lowest form. Each activation energy counts from the lowest state in its own cell, so where the boundary binds the mover it can have a higher one than the crystal and still carry more. An activation energy adds the cost of forming that defect from the lowest state of H in the same cell, with the host's atoms taken from or given to the perfect crystal. H was made to travel only as an interstitial.", "known_errors": "In random cases without a gap, a second search, twice as hard and on another potential, changed the easiest direction's value by 0.03 eV on average (2% of the mean value), and by over 0.1 eV in 4 of 32, and the other direction's by 0.02 eV on average (1% of the mean value), and by over 0.1 eV in 3 of 32. In tests, mostly of metals' grain boundaries, a new search in a cell of about twice the area changed the easiest direction's value by 0.15 eV on average (8% of the mean value), and by over 0.1 eV in 7 of 12, and the other direction's by 0.13 eV on average (6% of the mean value), and by over 0.1 eV in 3 of 11. One ordered boundary or interface at 0 K isn't a real one, which is more disordered and has many routes.", "lab_check": "This sort missed its lab check, of activation energies in metals. Differences between guests in one metal were off by 0.41 eV, or 148% of their measured size. Differences between metals' self-diffusion were off by 0.50 eV, or 54% of their measured size. Most guests' measurements are of the triple product, which includes segregation, and were compared with the route's top over the guest in the perfect crystal. The median of three of our higher-energy boundaries stood for a polycrystal. Each was taken in its easiest direction, though a real polycrystal needs the harder ones too.", "clean_boundary": {"method": "r²SCAN", "crystal": "fcc", "sigma": 5, "disorientation_deg": 36.87, "energy_J_m2": 0.999, "excess_volume_A": 0.35, "work_of_separation_J_m2": 2.86, "roomiest_hole_radius_A": 2.02, "roomiest_hole_radius_in_the_bulk_A": 1.79, "repeat_in_coincidence_cells": 1, "found_by": "A search of 1,082 trials on interatomic potentials, ranked by the learned PET-MAD, varied the grains' slide, the boundary's number of atoms and its repeat, at the crystal's composition. r²SCAN relaxed the lowest candidates, and this is the lowest of those that ended soundly, or the simplest that ties with it."}, "in_the_perfect_crystal": [{"defect": "H on a site", "searched": {"PET-MAD": {"starts": 5, "forms": 1}, "r²SCAN": {"forms": 1}}, "forms": [{"form": "A", "H": {"neighbours_A": {"Cu": [1.69, 1.69, 1.69]}, "next_atom_beyond_those_A": 2.79, "Voronoi_volume_A3": 10.0, "from_the_nearest_Cu_site_A": 1.2, "Bader_charge_e": -0.24}, "over_the_lowest_form_eV": {"r²SCAN": 0.0}}], "lowest_form_over_the_lowest_state_of_H_here_eV": {"r²SCAN": 0.96, "PBEsol": 1.08, "RPBE": 0.84}}, {"defect": "H as an interstitial", "searched": {"PET-MAD": {"starts": 23, "forms": 2, "paths": 8}, "r²SCAN": {"forms": 2, "paths": 1}}, "forms": [{"form": "A", "H": {"neighbours_A": {"Cu": [1.83, 1.83, 1.83, 1.83, 1.83, 1.83]}, "next_atom_beyond_those_A": 3.11, "Voronoi_volume_A3": 6.1, "Bader_charge_e": -0.28}, "over_the_lowest_form_eV": {"r²SCAN": 0.0}}, {"form": "B", "H": {"neighbours_A": {"Cu": [1.64, 1.64, 1.64, 1.64]}, "next_atom_beyond_those_A": 2.98, "Voronoi_volume_A3": 7.0, "Bader_charge_e": -0.3}, "over_the_lowest_form_eV": {"r²SCAN": 0.21}}], "lowest_form_over_the_lowest_state_of_H_here_eV": {"r²SCAN": 0.0, "PBEsol": 0.0, "RPBE": 0.0}, "main_hops": [{"hop": 1, "between_forms": ["A", "B"], "atoms_that_move_A": [["H", 1.54]], "H_at_the_top": {"neighbours_A": {"Cu": [1.59, 1.59, 1.59]}, "next_atom_beyond_those_A": 2.13, "Voronoi_volume_A3": 6.9, "Bader_charge_e": -0.27}, "top_over_its_two_ends_eV": {"r²SCAN": [0.36, 0.15]}, "top_over_the_lowest_form_eV": {"r²SCAN": 0.36}}], "lowest_route_in_any_direction": {"hops_in_a_repeat": 2, "repeat_A": 2.53, "highest_hop": 1, "migration_barrier_eV": {"r²SCAN": 0.36, "PBEsol": 0.4, "RPBE": 0.31}}}], "at_the_boundary": [{"defect": "H on a site", "searched": {"PET-MAD": {"starts": 22, "forms": 10}, "r²SCAN": {"forms": 4}}, "forms": [{"form": "A", "H": {"height_A": 0.07, "neighbours_A": {"Cu": [1.78, 1.82, 1.85, 1.86, 1.88]}, "next_atom_beyond_those_A": 3.09, "Voronoi_volume_A3": 8.3, "from_the_nearest_Cu_site_A": 1.78, "Bader_charge_e": -0.31}, "over_the_lowest_form_eV": {"r²SCAN": 0.0}}], "lowest_form_over_the_lowest_state_of_H_here_eV": {"r²SCAN": 0.27, "PBEsol": 0.31, "RPBE": 0.22}}, {"defect": "H as an interstitial", "searched": {"PET-MAD": {"starts": 80, "forms": 19, "paths": 275}, "r²SCAN": {"forms": 5, "paths": 5, "further_tops_looked_at": 10}}, "forms": [{"form": "A", "H": {"height_A": 0.01, "neighbours_A": {"Cu": [1.82, 1.82, 1.85, 1.85, 1.98, 2.0]}, "next_atom_beyond_those_A": 3.2, "Voronoi_volume_A3": 7.1, "Bader_charge_e": -0.29}, "over_the_lowest_form_eV": {"r²SCAN": 0.0}}, {"form": "B", "H": {"height_A": 0.01, "neighbours_A": {"Cu": [1.73, 1.76, 1.76, 2.01, 2.03]}, "next_atom_beyond_those_A": 2.8, "Voronoi_volume_A3": 8.1, "Bader_charge_e": -0.28}, "over_the_lowest_form_eV": {"r²SCAN": 0.0}}, {"form": "C", "H": {"height_A": 0.01, "neighbours_A": {"Cu": [1.73, 1.76, 1.77, 2.0, 2.03]}, "next_atom_beyond_those_A": 2.8, "Voronoi_volume_A3": 8.1, "Bader_charge_e": -0.28}, "over_the_lowest_form_eV": {"r²SCAN": 0.0}}, {"form": "D", "H": {"height_A": 0.0, "neighbours_A": {"Cu": [1.68, 1.68, 1.78]}, "next_atom_beyond_those_A": 2.34, "Voronoi_volume_A3": 8.2, "Bader_charge_e": -0.24}, "over_the_lowest_form_eV": {"r²SCAN": 0.17}}], "lowest_form_over_the_lowest_state_of_H_here_eV": {"r²SCAN": 0.0, "PBEsol": 0.0, "RPBE": 0.0}, "main_hops": [{"hop": 1, "between_forms": ["B", "A"], "atoms_that_move_A": [["H", 1.84]], "H_at_the_top": {"height_A": 0.0, "neighbours_A": {"Cu": [1.7, 1.74, 1.74]}, "next_atom_beyond_those_A": 2.3, "Voronoi_volume_A3": 8.4, "Bader_charge_e": -0.25}, "top_over_its_two_ends_eV": {"r²SCAN": [0.17, 0.17]}, "top_over_the_lowest_form_eV": {"r²SCAN": 0.17}}, {"hop": 2, "between_forms": ["C", "A"], "atoms_that_move_A": [["H", 1.83]], "H_at_the_top": {"height_A": 0.0, "neighbours_A": {"Cu": [1.69, 1.74, 1.74]}, "next_atom_beyond_those_A": 2.3, "Voronoi_volume_A3": 8.4, "Bader_charge_e": -0.25}, "top_over_its_two_ends_eV": {"r²SCAN": [0.16, 0.17]}, "top_over_the_lowest_form_eV": {"r²SCAN": 0.17}}, {"hop": 3, "between_forms": ["C", "D"], "atoms_that_move_A": [["H", 1.0]], "H_at_the_top": {"height_A": 0.0, "neighbours_A": {"Cu": [1.68, 1.68]}, "next_atom_beyond_those_A": 1.98, "Voronoi_volume_A3": 8.1, "Bader_charge_e": -0.24}, "top_over_its_two_ends_eV": {"r²SCAN": [0.16, 0.0]}, "top_over_the_lowest_form_eV": {"r²SCAN": 0.17}}, {"hop": 4, "between_forms": ["B", "C"], "atoms_that_move_A": [["H", 1.66]], "H_at_the_top": {"height_A": 0.01, "neighbours_A": {"Cu": [1.63, 1.64, 1.64]}, "next_atom_beyond_those_A": 2.51, "Voronoi_volume_A3": 8.5, "Bader_charge_e": -0.28}, "top_over_its_two_ends_eV": {"r²SCAN": [0.17, 0.17]}, "top_over_the_lowest_form_eV": {"r²SCAN": 0.17}}, {"hop": 5, "between_forms": ["A", "D"], "atoms_that_move_A": [["H", 1.93]], "H_at_the_top": {"height_A": 0.01, "neighbours_A": {"Cu": [1.6, 1.6, 1.61]}, "next_atom_beyond_those_A": 2.58, "Voronoi_volume_A3": 8.6, "Bader_charge_e": -0.26}, "top_over_its_two_ends_eV": {"r²SCAN": [0.35, 0.18]}, "top_over_the_lowest_form_eV": {"r²SCAN": 0.35}}], "lowest_route_along_[001]": {"hops_in_a_repeat": 3, "repeat_A": {"[001]": 3.58, "[1-20]": 0.0}, "highest_hop": 4, "migration_barrier_eV": {"r²SCAN": 0.17, "PBEsol": 0.23, "RPBE": 0.15}}, "lowest_route_along_[1-20]": {"hops_in_a_repeat": 3, "repeat_A": {"[001]": 1.79, "[1-20]": 4.0}, "highest_hop": 5, "migration_barrier_eV": {"r²SCAN": 0.35, "PBEsol": 0.41, "RPBE": 0.29}}}], "result": {"in the perfect crystal": {"carried_in_r²SCAN_by": "H as an interstitial", "activation_energy_eV": {"r²SCAN": 0.36, "PBEsol": 0.4, "RPBE": 0.31}}, "along [001]": {"carried_in_r²SCAN_by": "H as an interstitial", "activation_energy_eV": {"r²SCAN": 0.17, "PBEsol": 0.23, "RPBE": 0.15}}, "along [1-20]": {"carried_in_r²SCAN_by": "H as an interstitial", "activation_energy_eV": {"r²SCAN": 0.35, "PBEsol": 0.41, "RPBE": 0.29}}, "segregation_energy_eV_negative_if_bound": {"r²SCAN": -0.28, "PBEsol": -0.26, "RPBE": -0.22}, "easiest_top_over_the_lowest_state_in_the_perfect_crystal_eV": {"r²SCAN": -0.1, "PBEsol": -0.04, "RPBE": -0.06}, "easiest_direction_less_the_perfect_crystal_eV": {"r²SCAN": -0.19, "PBEsol": -0.18, "RPBE": -0.16}, "agreement": "The methods agree on the sign. In r²SCAN, PBEsol and RPBE the activation energy is lower along the boundary. They span 0.03 eV, or 16% of the largest.", "with_the_segregation_energy_counted": {"about": "That difference plus the segregation energy is the change in the activation energy of the flux of H, while it's dilute and in equilibrium with the perfect crystal. A strongly bound one soon fills its sites, and then gains less.", "easiest_direction_less_the_perfect_crystal_eV": {"r²SCAN": -0.46, "PBEsol": -0.44, "RPBE": -0.38}, "agreement": "The methods agree on the sign. In r²SCAN, PBEsol and RPBE that flux has a lower activation energy along the boundary. They span 0.08 eV, or 17% of the largest."}, "log10_rates": {"about": "The common logarithm of (kT/h) exp(−E/kT), per second, with that activation energy as E. The prefactor is assumed, and entropies and correlation are left out, so it may be off by a few powers of ten.", "at_100_C": {"easiest direction": {"r²SCAN": 10.6, "PBEsol": 9.8, "RPBE": 10.9, "spread": 1.1}, "perfect crystal": {"r²SCAN": 8.0, "PBEsol": 7.5, "RPBE": 8.7, "spread": 1.2}}, "at_400_C": {"easiest direction": {"r²SCAN": 11.9, "PBEsol": 11.4, "RPBE": 12.0, "spread": 0.6}, "perfect crystal": {"r²SCAN": 10.5, "PBEsol": 10.2, "RPBE": 10.8, "spread": 0.6}}}}, "structures": {"of": "H as an interstitial, at the boundary, relaxed in r²SCAN", "cell_A": [[10.727, 0.0, 0.0], [3.5757, 7.9954, 0.0], [0.0, 0.0, 24.6857]], "boundary_at_z_A": 12.34, "symbols": "Cu Cu Cu Cu Cu Cu Cu Cu Cu Cu Cu Cu Cu Cu Cu Cu Cu Cu Cu Cu Cu Cu Cu Cu Cu Cu Cu Cu Cu Cu Cu Cu Cu Cu Cu Cu Cu Cu Cu Cu Cu Cu Cu Cu Cu Cu Cu Cu Cu Cu Cu Cu Cu Cu Cu Cu Cu Cu Cu Cu Cu Cu Cu Cu Cu Cu Cu Cu Cu Cu Cu Cu Cu Cu Cu Cu Cu Cu Cu Cu Cu Cu Cu Cu Cu Cu Cu Cu Cu Cu Cu Cu Cu Cu Cu Cu Cu Cu Cu Cu Cu Cu Cu Cu Cu Cu Cu Cu Cu Cu Cu Cu Cu Cu Cu Cu Cu Cu Cu Cu Cu Cu Cu Cu Cu Cu Cu Cu Cu Cu Cu Cu Cu Cu Cu Cu Cu Cu Cu Cu Cu Cu Cu Cu Cu Cu Cu Cu Cu Cu Cu Cu Cu Cu Cu Cu Cu Cu Cu Cu Cu Cu Cu Cu Cu Cu Cu Cu Cu Cu Cu Cu Cu Cu Cu Cu Cu Cu Cu Cu H", "lowest_form_A": [[-0.89, 3.9, 0.0], [0.89, 2.36, 1.13], [2.68, 0.77, 1.67], [2.68, 0.77, 23.01], [0.89, 2.36, 23.55], [2.68, 3.9, 0.0], [4.47, 2.36, 1.13], [6.26, 0.77, 1.67], [6.26, 0.77, 23.01], [4.47, 2.36, 23.55], [0.89, 7.9, 0.0], [2.68, 6.36, 1.13], [4.47, 4.77, 1.67], [4.47, 4.77, 23.01], [2.68, 6.36, 23.55], [6.26, 3.9, 0.0], [8.04, 2.36, 1.13], [9.83, 0.77, 1.67], [9.83, 0.77, 23.01], [8.04, 2.36, 23.55], [4.47, 7.9, 0.0], [6.26, 6.36, 1.13], [8.04, 4.77, 1.67], [8.04, 4.77, 23.01], [6.26, 6.36, 23.55], [8.04, 7.9, 0.0], [9.83, 6.36, 1.13], [11.62, 4.77, 1.67], [11.62, 4.77, 23.01], [9.83, 6.36, 23.55], [-0.89, 3.21, 2.56], [0.89, 1.57, 3.4], [0.89, 3.99, 4.15], [-0.89, 2.39, 4.97], [0.89, 0.79, 5.78], [0.89, 3.19, 6.56], [2.68, 1.59, 7.37], [0.89, -0.01, 8.18], [0.9, 2.4, 8.94], [2.68, 0.76, 9.77], [-0.9, 3.19, 10.63], [0.9, 1.61, 11.21], [2.68, 0.06, 12.34], [0.9, 1.61, 13.48], [-0.9, 3.2, 14.06], [2.68, 0.77, 14.91], [0.9, 2.41, 15.75], [0.89, -0.01, 16.5], [2.68, 1.59, 17.31], [0.89, 3.19, 18.13], [0.89, 0.79, 18.9], [-0.9, 2.39, 19.72], [0.89, 3.99, 20.53], [0.89, 1.57, 21.28], [-0.89, 3.21, 22.12], [2.68, 3.21, 2.56], [4.47, 1.57, 3.4], [4.47, 3.99, 4.15], [2.68, 2.39, 4.96], [4.47, 0.79, 5.78], [4.47, 3.19, 6.55], [6.26, 1.58, 7.37], [4.47, -0.01, 8.18], [4.47, 2.4, 8.94], [6.25, 0.76, 9.77], [2.69, 3.2, 10.65], [4.47, 1.61, 11.21], [6.25, 0.06, 12.34], [4.47, 1.61, 13.48], [2.68, 3.21, 14.03], [6.25, 0.76, 14.91], [4.47, 2.41, 15.75], [4.47, -0.01, 16.51], [6.26, 1.58, 17.31], [4.47, 3.19, 18.13], [4.47, 0.79, 18.9], [2.68, 2.39, 19.72], [4.47, 3.99, 20.53], [4.47, 1.57, 21.28], [2.68, 3.21, 22.12], [0.89, 7.2, 2.56], [2.68, 5.57, 3.4], [2.68, 7.98, 4.15], [0.89, 6.39, 4.96], [2.68, 4.78, 5.78], [2.68, 7.19, 6.55], [4.47, 5.58, 7.36], [2.69, 3.99, 8.17], [2.69, 6.41, 8.93], [4.47, 4.77, 9.77], [0.9, 7.2, 10.66], [2.68, 5.61, 11.21], [4.47, 4.06, 12.34], [2.68, 5.62, 13.48], [0.9, 7.2, 14.02], [4.47, 4.77, 14.91], [2.68, 6.41, 15.75], [2.69, 3.99, 16.51], [4.47, 5.59, 17.32], [2.68, 7.19, 18.13], [2.68, 4.78, 18.91], [0.89, 6.39, 19.72], [2.68, 7.99, 20.53], [2.68, 5.57, 21.28], [0.89, 7.2, 22.13], [6.26, 3.21, 2.56], [8.04, 1.57, 3.4], [8.04, 3.99, 4.16], [6.26, 2.39, 4.96], [8.04, 0.79, 5.78], [8.04, 3.19, 6.56], [9.83, 1.59, 7.37], [8.04, -0.01, 8.18], [8.04, 2.4, 8.94], [9.83, 0.77, 9.78], [6.25, 3.2, 10.66], [8.03, 1.6, 11.21], [9.83, 0.08, 12.34], [8.03, 1.61, 13.48], [6.25, 3.2, 14.03], [9.83, 0.77, 14.9], [8.04, 2.41, 15.75], [8.04, -0.01, 16.5], [9.83, 1.59, 17.31], [8.04, 3.19, 18.13], [8.04, 0.79, 18.9], [6.26, 2.39, 19.72], [8.04, 3.99, 20.53], [8.05, 1.57, 21.28], [6.26, 3.21, 22.12], [4.47, 7.2, 2.56], [6.26, 5.57, 3.4], [6.26, 7.98, 4.15], [4.47, 6.39, 4.96], [6.26, 4.78, 5.78], [6.26, 7.19, 6.55], [8.04, 5.58, 7.36], [6.25, 3.98, 8.17], [6.25, 6.4, 8.93], [8.03, 4.77, 9.75], [4.47, 7.2, 10.67], [6.26, 5.61, 11.21], [7.98, 4.04, 12.34], [6.26, 5.61, 13.48], [4.47, 7.2, 14.02], [8.03, 4.77, 14.93], [6.25, 6.41, 15.75], [6.25, 3.99, 16.51], [8.04, 5.59, 17.32], [6.25, 7.19, 18.13], [6.26, 4.78, 18.91], [4.47, 6.39, 19.72], [6.26, 7.99, 20.53], [6.26, 5.57, 21.28], [4.47, 7.2, 22.13], [8.04, 7.2, 2.56], [9.83, 5.57, 3.4], [9.83, 7.98, 4.16], [8.04, 6.39, 4.96], [9.83, 4.78, 5.78], [9.83, 7.18, 6.56], [11.62, 5.59, 7.36], [9.83, 3.99, 8.18], [9.83, 6.4, 8.93], [11.63, 4.77, 9.76], [8.04, 7.2, 10.66], [9.83, 5.62, 11.2], [11.68, 4.04, 12.34], [9.83, 5.63, 13.49], [8.04, 7.2, 14.02], [11.63, 4.78, 14.93], [9.83, 6.4, 15.75], [9.83, 3.99, 16.51], [11.62, 5.59, 17.32], [9.83, 7.19, 18.13], [9.83, 4.78, 18.9], [8.04, 6.39, 19.72], [9.83, 7.98, 20.53], [9.83, 5.57, 21.28], [8.04, 7.2, 22.13], [-0.9, 4.21, 12.35]], "top_of_the_easiest_route_A": [[-0.89, 3.9, 0.0], [0.89, 2.36, 1.13], [2.68, 0.77, 1.67], [2.68, 0.77, 23.01], [0.89, 2.36, 23.55], [2.68, 3.9, 0.0], [4.47, 2.36, 1.13], [6.26, 0.77, 1.67], [6.26, 0.77, 23.01], [4.47, 2.36, 23.55], [0.89, 7.9, 0.0], [2.68, 6.36, 1.13], [4.47, 4.77, 1.67], [4.47, 4.77, 23.01], [2.68, 6.36, 23.55], [6.26, 3.9, 0.0], [8.04, 2.36, 1.13], [9.83, 0.77, 1.67], [9.83, 0.77, 23.01], [8.04, 2.36, 23.55], [4.47, 7.9, 0.0], [6.26, 6.36, 1.13], [8.04, 4.77, 1.67], [8.04, 4.77, 23.01], [6.26, 6.36, 23.55], [8.04, 7.9, 0.0], [9.83, 6.36, 1.13], [11.62, 4.77, 1.67], [11.62, 4.77, 23.01], [9.83, 6.36, 23.55], [-0.89, 3.2, 2.56], [0.89, 1.57, 3.4], [0.89, 3.98, 4.15], [-0.9, 2.38, 4.96], [0.89, 0.78, 5.78], [0.89, 3.18, 6.55], [2.68, 1.58, 7.36], [0.9, -0.02, 8.17], [0.89, 2.4, 8.93], [2.69, 0.76, 9.75], [-0.89, 3.21, 10.64], [0.9, 1.53, 11.18], [2.7, 0.01, 12.34], [0.89, 1.54, 13.5], [-0.89, 3.21, 14.04], [2.69, 0.77, 14.93], [0.89, 2.4, 15.76], [0.9, -0.02, 16.51], [2.68, 1.58, 17.33], [0.89, 3.18, 18.14], [0.89, 0.78, 18.91], [-0.9, 2.38, 19.72], [0.89, 3.98, 20.53], [0.9, 1.57, 21.28], [-0.89, 3.2, 22.12], [2.68, 3.2, 2.56], [4.47, 1.57, 3.4], [4.47, 3.98, 4.15], [2.68, 2.39, 4.96], [4.47, 0.78, 5.77], [4.47, 3.18, 6.55], [6.26, 1.58, 7.37], [4.47, -0.02, 8.17], [4.47, 2.39, 8.93], [6.25, 0.76, 9.78], [2.67, 3.21, 10.64], [4.45, 1.61, 11.21], [6.24, 0.08, 12.34], [4.45, 1.62, 13.48], [2.67, 3.22, 14.05], [6.25, 0.76, 14.9], [4.47, 2.4, 15.75], [4.47, -0.02, 16.51], [6.26, 1.58, 17.32], [4.47, 3.18, 18.13], [4.47, 0.78, 18.91], [2.68, 2.39, 19.72], [4.47, 3.98, 20.53], [4.47, 1.56, 21.28], [2.68, 3.2, 22.13], [0.9, 7.2, 2.56], [2.68, 5.56, 3.4], [2.68, 7.98, 4.15], [0.89, 6.38, 4.96], [2.68, 4.78, 5.78], [2.68, 7.18, 6.55], [4.47, 5.57, 7.36], [2.68, 3.98, 8.17], [2.68, 6.39, 8.92], [4.47, 4.75, 9.77], [0.89, 7.18, 10.67], [2.71, 5.63, 11.2], [4.46, 4.05, 12.34], [2.71, 5.63, 13.48], [0.88, 7.18, 14.01], [4.48, 4.75, 14.91], [2.68, 6.39, 15.76], [2.68, 3.98, 16.51], [4.47, 5.58, 17.32], [2.68, 7.18, 18.13], [2.68, 4.78, 18.91], [0.89, 6.38, 19.72], [2.68, 7.98, 20.53], [2.68, 5.56, 21.28], [0.9, 7.2, 22.13], [6.26, 3.2, 2.56], [8.04, 1.57, 3.4], [8.04, 3.98, 4.15], [6.26, 2.38, 4.96], [8.04, 0.78, 5.78], [8.04, 3.18, 6.55], [9.83, 1.58, 7.36], [8.04, -0.03, 8.18], [8.05, 2.39, 8.94], [9.82, 0.74, 9.76], [6.26, 3.18, 10.67], [8.06, 1.6, 11.21], [9.83, 0.02, 12.34], [8.06, 1.6, 13.48], [6.26, 3.18, 14.02], [9.82, 0.74, 14.92], [8.04, 2.39, 15.75], [8.04, -0.02, 16.5], [9.83, 1.58, 17.32], [8.04, 3.18, 18.13], [8.04, 0.78, 18.91], [6.26, 2.38, 19.72], [8.04, 3.98, 20.53], [8.04, 1.56, 21.28], [6.26, 3.2, 22.12], [4.47, 7.2, 2.56], [6.26, 5.56, 3.4], [6.26, 7.98, 4.15], [4.47, 6.38, 4.96], [6.26, 4.78, 5.78], [6.26, 7.18, 6.55], [8.04, 5.57, 7.36], [6.26, 3.97, 8.18], [6.26, 6.38, 8.93], [8.04, 4.75, 9.77], [4.49, 7.17, 10.63], [6.26, 5.59, 11.21], [8.05, 4.04, 12.34], [6.26, 5.59, 13.48], [4.49, 7.18, 14.05], [8.04, 4.75, 14.92], [6.26, 6.39, 15.76], [6.26, 3.97, 16.51], [8.04, 5.58, 17.32], [6.26, 7.18, 18.13], [6.26, 4.78, 18.91], [4.47, 6.38, 19.72], [6.26, 7.98, 20.53], [6.26, 5.56, 21.28], [4.47, 7.2, 22.12], [8.04, 7.2, 2.56], [9.83, 5.56, 3.4], [9.83, 7.98, 4.15], [8.04, 6.38, 4.96], [9.83, 4.78, 5.78], [9.83, 7.18, 6.55], [11.62, 5.58, 7.36], [9.83, 3.98, 8.17], [9.82, 6.4, 8.93], [11.61, 4.78, 9.76], [8.03, 7.2, 10.64], [9.79, 5.63, 11.2], [11.62, 4.33, 12.34], [9.79, 5.63, 13.48], [8.03, 7.21, 14.04], [11.61, 4.79, 14.92], [9.82, 6.4, 15.76], [9.83, 3.98, 16.51], [11.62, 5.58, 17.32], [9.83, 7.18, 18.14], [9.83, 4.78, 18.91], [8.04, 6.38, 19.72], [9.83, 7.98, 20.54], [9.83, 5.56, 21.28], [8.04, 7.2, 22.13], [0.9, 2.69, 12.33]]}, "run_times": ["search for forms and paths on the learned potential PET-MAD, 12 runs (108 to 181 atoms): 2 to 326 s each on 8 vCPUs (AMD EPYC, Intel Xeon).", "search for forms and paths on the learned potential PET-MAD (181 atoms): 3,531 s on 16 vCPUs (AMD EPYC).", "force constants on the learned potential PET-MAD, from which DFT's optimiser starts, 8 runs (180 to 181 atoms): 67 to 250 s each on 8 vCPUs (AMD EPYC, Intel Xeon).", "r²SCAN relaxations of forms, paths and saddles in the DFT code, 10 runs (180 to 181 atoms): 18 to 55 s each on one H100.", "r²SCAN single point, with a search for lower electronic states, in the DFT code, 11 runs (108 to 181 atoms): 42 to 88 s each on one H100.", "PBEsol stresses of the perfect crystal, for its lattice, in the DFT code (1 atoms): 4 s on 16 vCPUs (AMD EPYC).", "PBEsol single point, with a search for lower electronic states, in the DFT code, 8 runs (108 to 181 atoms): 22 to 40 s each on one H100.", "RPBE stresses of the perfect crystal, for its lattice, in the DFT code (1 atoms): 5 s on 16 vCPUs (AMD EPYC).", "RPBE single point, with a search for lower electronic states, in the DFT code, 8 runs (108 to 181 atoms): 26 to 43 s each on one H100.", "r²SCAN single point, with a search for lower electronic states, in the DFT code (180 atoms): 82 s on one H200.", "PBEsol single point, with a search for lower electronic states, in the DFT code, 3 runs (109 to 180 atoms): 425 to 1,444 s each on 16 vCPUs (AMD EPYC 9755).", "RPBE single point, with a search for lower electronic states, in the DFT code, 3 runs (109 to 180 atoms): 459 to 1,179 s each on 16 vCPUs (Intel Xeon, Intel Xeon 6975P-C, Intel Xeon Platinum 8375C).", "r²SCAN relaxations of forms, paths and saddles in the DFT code, 4 runs (108 to 109 atoms): 180 to 434 s each on 8 vCPUs (AMD EPYC, AMD EPYC 9755).", "r²SCAN single point, with a search for lower electronic states, in the DFT code, 4 runs (108 to 109 atoms): 494 to 592 s each on 16 vCPUs (AMD EPYC)."]}